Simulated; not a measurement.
{"reaction": "IrH(CO)4 + SiH2 → Ir(SiH3)(CO)4", "what": "Insertion in the gas: SiH2 inserts into the Ir–H bond.", "about": "One reaction of two uncharged molecules in the gas. The first is a precursor for atomic layer or chemical vapour deposition, a fragment of one or the product of its earlier exchanges, and the other a co-reactant, etchant, by-product or radical that it may meet. Such reactions run where doses overlap, and are only analogues of those on a surface. The reaction was listed by rule, so the same pair may react faster in another way, and its molecules may never have been made. Each is taken as a monomer, though some, such as BH3 and many of Al's, dimerise. Formulas show which atoms are joined, and no multiple bonds.", "method": {"program": "PySCF 2.15.1, in Gaussian basis sets with density fitting. Elements beyond Kr have scalar-relativistic core potentials, and lighter ones no relativity.", "search": "The learned potential OrbMol-v2 searched each molecule's shapes, conformers and spins. It sought the path from random guesses with the bonds half made, and by drawing the free molecules together, and followed each saddle down on both sides. Isomers of one complex are taken to interconvert freely.", "structures": "The lowest few forms of each molecule and the lowest path's saddles were relaxed in ωB97X-D3(BJ), in def2-TZVP with def2-SVP on C and H. So were that path's intermediates, and the reactants' complex and the deepest one where the potential binds them by over 34 kJ/mol, in one whole spin. That functional also gave the harmonic vibrations (by finite differences), the dipoles, the Mayer bond orders and the Hirshfeld charges, whose free atoms are spherical, spin-restricted Hartree–Fock ones.", "energies": "Single points on those structures in def2-TZVPD, with no counterpoise correction. ωB97M-V is the main method, and each molecule has the spin that is lowest in it. Open shells are unrestricted, and so is a singlet saddle, pair's complex or molecule with a partly filled d shell, where ωB97X-D3(BJ) finds that lower. Those states were tested for stability only in that functional, from which the others start. The d⁰ molecules of Cr, Ru and Os were tested too, unless a doubt says otherwise, but are taken as open shells only where all four functionals prefer that by 8 kJ/mol or more, since exact exchange favours it. Other singlet molecules are restricted and untested. r²SCAN has no exact exchange, and usually puts barriers too low. Spin–orbit coupling is left out, but for the levels of free O, OH and halogen atoms, which are from separate first-order PBE0 runs in our DFT code.", "CCSD(T)": "On restricted Hartree–Fock orbitals with a frozen core, in def2-TZVPP, plus MP2's change on going to def2-QZVPP. It isn't extrapolated to a complete basis. Transition metals' outer s and p shells, and the d shells of Ga to Br and In to I, are correlated in these valence bases with no counterpoise correction, which overbinds their saddles and complexes (by up to 26 kJ/mol, or 39%, in a few tests in MP2).", "thermal_terms": "Ideal gases at 1 bar, of rigid rotors with unscaled harmonic vibrations, each in one conformer. The entropy of modes under about 100 cm⁻¹ is damped by Grimme's formula. All the methods share these terms."}, "known_errors": ["Against measurements on small molecules, ωB97M-V missed three of our five marks. Its reaction enthalpies are off by 7 kJ/mol on average (8%) in 27 cases with no transition metal, which passed, and by 20 (24%) in 14 with one, which missed. Its 16 rates of abstraction are off threefold on average, which passed. Its 12 other rates are off twentyfold, and their changes between like cases by 106%, which missed. The worst are its only two of transition metals: Ti(NMe2)4 with NH3 is ten million times too slow, for no known reason, and Fe(CO)4 with H2, which changes spin, 20,000 times too fast. Its 20 activation energies are off by 7 kJ/mol (42%), which missed. In that order CCSD(T), which lacks that Ti case, is off by 6%, 16%, elevenfold, eightfold and 21%. Four more cases have no calculated rate. Nearly all the rates are of silanes and germanes, and none is of Mo, W, Ru, Rh or Ir, nor of an exchange between centres, a silylation, an addition to an oxo or a transfer of O.", "In 47 random cases with a rate, most of them small, a separate search from other random starts gave one over ten times higher in 1 (2%), by 300,000 times, and over ten times lower in 2.", "DFT refines only the potential's lowest saddle for a stage, unless that fails. "], "molecules": {"IrH(CO)4": {"spin": "singlet", "reacting_bonds": ["Ir–H 1.62 Å, order 0.76"], "charges_e": ["Ir -0.02"], "dipole_D": 0.79, "symmetry_number": 3}, "SiH2": {"spin": "singlet", "dipole_D": 0.27, "symmetry_number": 2}, "Ir(SiH3)(CO)4": {"spin": "singlet", "reacting_bonds": ["Ir–Si 2.44 Å, order 0.76", "Si–H 1.49 Å, order 0.95"], "charges_e": ["Ir -0.03", "Si +0.16"], "dipole_D": 1.43, "symmetry_number": 3}}, "the_parted_bond_in_the_product": "Ir–H 3.29 Å, order 0.00", "reaction_enthalpy_at_298_K_kJ_mol": {"ωB97M-V": -257.9, "PW6B95-D3(BJ)": -267.8, "PBE0-D3(BJ)": -279.0, "r²SCAN-D4": -283.7, "CCSD(T)": -263.0, "range": "25.8 kJ/mol, 10% of their mean size", "signs": "agree"}, "of_which_zero_point_kJ_mol": 15.2, "reaction_entropy_at_298_K_J_mol_K": -154.2, "ωB97M-V_reaction_free_energy_at_1_bar_kJ_mol": {"100 °C": -199.7, "200 °C": -183.3, "300 °C": -167.0, "400 °C": -150.7}, "paths": [{"whole_spin": "singlet", "tries": 88, "path": "The lowest found, which DFT didn't confirm whole, so it has no rate. A lower one may exist.", "stages": [{"no_saddle_in_DFT": "The potential has one between the reactants' complex and the product. DFT converged one from it, but its descents didn't reach those minima.", "electronic_energy_of_the_potentials_saddle_over_the_free_reactants_kJ_mol": {"ωB97M-V": 2.0, "PW6B95-D3(BJ)": -14.8, "PBE0-D3(BJ)": -22.0, "r²SCAN-D4": -24.6, "range": "26.6 kJ/mol, 168% of their mean size", "signs": "too near zero to tell"}}], "lowest_complexes_found": [{"what": "the reactants' complex", "enthalpy_over_the_free_reactants_at_298_K_kJ_mol": {"ωB97M-V": -59.4, "PW6B95-D3(BJ)": -65.8, "PBE0-D3(BJ)": -70.3, "r²SCAN-D4": -67.9, "range": "10.9 kJ/mol, 17% of their mean size", "signs": "agree"}, "entropy_at_298_K_J_mol_K": -147.4, "parting": ["Ir–H 1.62 Å, order 0.76"], "forming": ["Ir–Si 2.78 Å, order 0.31", "Si–H 3.20 Å, order 0.00"], "charge_on_the_first_reactants_atoms_e": 0.39}]}], "run_times": ["search over shapes, conformers and spins, with the learned potential OrbMol-v2, 3 runs (3 to 13 atoms): 13 to 42 s each on 4 vCPUs (AMD EPYC, Intel Xeon).", "ωB97X-D3(BJ) relaxations and vibrations, and single points in four functionals, in PySCF, 2 runs (10 to 13 atoms): 663 to 1,866 s each on 8 vCPUs (AMD EPYC).", "ωB97X-D3(BJ) relaxations and vibrations, and single points in four functionals, in PySCF (3 atoms): 13 s on 4 vCPUs (AMD EPYC).", "search for a reaction's path, with the learned potential OrbMol-v2 (13 atoms): 339 s on 16 vCPUs (AMD EPYC).", "ωB97X-D3(BJ) saddle search and vibrations, and single points in four functionals, in PySCF (13 atoms): 9,253 s on 8 vCPUs (Intel Xeon).", "ωB97X-D3(BJ) relaxation of a complex, its vibrations, and single points in four functionals, in PySCF (13 atoms): 1,278 s on 8 vCPUs (AMD EPYC).", "CCSD(T) in a triple-zeta basis, and MP2 in that and a quadruple-zeta one, in PySCF (10 atoms): 3,558 s on 16 vCPUs (AMD EPYC).", "CCSD(T) in a triple-zeta basis, and MP2 in that and a quadruple-zeta one, in PySCF (3 atoms): 7 s on 4 vCPUs (AMD EPYC).", "CCSD(T) in a triple-zeta basis, and MP2 in that and a quadruple-zeta one, in PySCF (13 atoms): 3,613 s on 32 vCPUs (AMD EPYC)."]}